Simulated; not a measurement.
{"film": "amorphous In–Ga–Zn oxide (In:Ga:Zn = 5:1:3)", "defect": "one F in place of an O", "series": "F atoms in place of O in amorphous In–Ga–Zn oxide (In:Ga:Zn = 5:1:3), from site to site", "method": "Plane-wave PAW DFT in our DFT code, at the one k-point (¼, ¼, ¼) and at the film's own fixed lattice. r²SCAN found the structures, with the middle of a smooth cutoff at 330 eV in the searches and then at 540 eV. HSE06, DD-PBE0 and HISS are single points at those structures, at 510 eV. DD-PBE0 has 1/ε∞ = 0.255 of exact exchange, by the film's calculated ε∞, and HISS is a double range-separated hybrid. An even number of electrons was relaxed without spin, and then tested for a lower magnetic state in r²SCAN, but not in the hybrids. \"HSE06, relaxed\" is no single point, but has each structure converged again in HSE06. At each charge DFT relaxed starting structures about the site. Where a first round of those gave a form of the wanted sort, with an even number of electrons, a learned potential proposed more. The lowest form of that sort was taken, which needn't be the lowest in the cell. Where hops were searched, it then settled, step by step, into any lower minimum that it reaches with its charge kept, either over less than 0.2 eV or, if that minimum is no hop away, by a way no higher than its lowest hop. The film wasn't annealed about it. At +1 it's the ion F⁻ at the chosen O's site, or within 2.5 Å of it. At −1, r²SCAN searched for a form that traps two further electrons on metals, of which one lies within 4.2 Å of that site or of the ion. Where there is none, or the level (+1/−1) lies over the conduction edge, it's a shallow donor as far as this search shows, and any such trap is at most metastable. Its starts had the ion at or beside its site, so that form and level are for an ion that has had no time to diffuse away. Parting into a neutral vacancy and a distant ion is often lower, and is estimated apart, where both were calculated. That adds the vacancy's formation energy to that of the added ion that is its cell's lowest in r²SCAN, with no interaction or barrier. Charge 0 wasn't searched, since all three traps of one electron that we tested gave it to the band in a larger cell. A hop moves the defect by over 1.5 Å, or changes which anions are bonded to each other. It keeps its charge all the way, and in r²SCAN has a barrier back of at least 0.15 eV. Ways on which the charge leaves for a band weren't aimed at, and don't count. A move of under 2.5 Å counts only if the ion both loses a metal and gains one. Changing places with an O was hardly searched. A hop may only cross the void that it's in, and leaving that can take several times as much, so the lowest doesn't show how mobile it is. Its hops were aimed at places between the film's atoms. Most leave its own site vacant, though an O may move in. Those by way of a second vacancy, which may be far lower, weren't searched. A hop's barrier is r²SCAN's highest saddle over the start, with no zero-point energy or correction for images. Where it has several, those within 0.1 eV of that one were tested too, and some lower ones, as where its prefactor is large. Its rate adds the waiting time over any of them that lengthens the wait by a quarter or more in some method. An untested one may still be the slowest. A rate is along that one way, and counts no time in any minimum but the start. A hop's end may fall further. A single hop may be undone, so these aren't the activation energies of diffusion. Climbing-image nudged elastic bands (NEBs) ran towards the likeliest neighbouring minima. A saddle was sought at each hump, and any that converged was relaxed down both sides, until saddles, or NEBs with no hump, joined the two ends, or a few rounds had run. The lowest hops found are given, with each sort of end in turn. Rates are from harmonic transition-state theory with quantum modes and no thermal expansion, times Skodje and Truhlar's tunnelling factor for a parabolic barrier. A prefactor is one saddle's rate divided by exp(−barrier/kT), so it includes the zero-point energy, which the barrier leaves out. Every method's rate has r²SCAN's prefactor, in which any other mode within 15 cm⁻¹ of zero counts as 15. The modes are the whole cell's, at the lower cutoff. Structures and charges are r²SCAN's. A way that was still unjoined after a few rounds of NEBs was dropped, unless those put it under every joined hop, in which case more were run. In, Ga and Zn count as bonded to O, F or N within 2.65, 2.35 and 2.5 Å, and to Cl within 0.35 more. Two anions are bonded within 2.1 Å, or 2.3 with Cl. A metal's count of O leaves out an added O₂. Its bond to O is broken or made if it passes that length by 0.15 Å on both sides.", "film's_making": "The film is modelled by 6 cubic, periodic and stoichiometric cells of 168 atoms, with no surface and no hydrogen of their own. A learned potential cooled each from a melt, at 10 K/ps from 1,900 to 700 K, at no pressure. 2 more of this film's cells were dropped for beginning to crystallise. r²SCAN relaxed the cells to zero pressure, though a cube keeps a shear stress of about 1 GPa, and aged them: it put a vacancy (neutral, and +2) or a proton at each O, or a hydride beside each metal atom, relaxed, undid that and relaxed again, and kept any form that was over 0.04 eV lower with no O–O or metal–metal bond. A wider search can still find lower ones. A sputtered or ALD film isn't made so, and its structure may differ.", "known_errors": "At 14 sites of seven such defects in two compositions, r²SCAN's search was repeated with about twice the starts and paths. Two, of F and Cl in an O's place, found lower starts and hadn't ended. Of the others' 14 lowest barriers, eight stayed within 0.05 eV, and six fell, by 3 to 23%, so a lower hop is often missed. Converged again in cells four times as large, in r²SCAN at the lower cutoff, 13 barriers moved by 0.06 eV (root mean square; 4% of their mean), and one of them by about 20%. Another, which moves 26 atoms, didn't converge there. At the same structures, 94 r²SCAN barriers, none of them O₂'s, differed in VASP by 0.05 eV (root mean square; 4% of their mean), and the oxide ion's by 9%. Against the RPA at the same structures, 131 barriers of F, Cl, N₂ and the oxide ion differed by 8% in r²SCAN, 4% in HSE06, 5% in DD-PBE0 and 14% in HISS (root mean squares, over their mean of 1.3 eV). These defects' prefactors weren't tested, and nor was the harmonic approximation.", "lab_check": "We know of no measured barrier or rate that is surely this defect's, so these values are unchecked.", "cell": {"atoms": "In40 Ga8 Zn24 O96", "side_Å": 13.02, "film's_density_g/cm³": 6.31}, "site": "cell 4, site 84 (In2Zn2), an O that was chosen at random, apart from its cell's others", "charges": [{"charge": "+1", "start": {"it_is": "a fluoride ion", "its_anions": [{"atom": "F", "its_metals_(and_how_many_O_each_has)": "Zn at 2.01 Å (3 O), In at 2.32 Å (5 O), In at 2.55 Å (5 O)", "Bader_charge_e": -0.8}]}, "search": "18 relaxations at neighbouring places, 14 NEBs and 14 saddles, some of which may be the same", "hops": [{"hop": "F moves to another place", "its_move_Å": 3.9, "its_metals": {"kept": "Zn", "lost": "In2", "gained": "InZn"}, "from_its_site_at_the_start_and_the_end_Å": [0.4, 4.1], "an_O_ends_within_1_Å_of_where_it_was": false, "saddles_on_the_way": 1, "film's_change": {"furthest_move": "F by 3.90 Å", "move_over_0.5_Å": "1 F"}, "saddle": {"its_unstable_mode_moves_most": "F", "its_anions": [{"atom": "F", "its_metals_(and_how_many_O_each_has)": "Zn at 1.90 Å (3 O), In at 2.19 Å (5 O), Zn at 2.27 Å (4 O), In at 2.48 Å (5 O)", "Bader_charge_e": -0.8}], "atoms_within_3.5_Å_of_the_moving_F_xyz": "F 0.00 0.00 0.00; Zn -1.55 0.32 1.04; In 0.99 -1.20 -1.55; Zn 1.40 -0.87 1.56; O -1.35 1.96 -0.23; O -0.60 -1.22 1.99; O 2.36 -0.65 -0.11; O 0.54 0.86 -2.24; In 0.87 2.31 -0.25; O 0.17 -2.94 -0.55; In -1.49 1.51 -2.31; Zn -1.33 -2.72 0.93", "imaginary_wavenumber_cm⁻¹": 149}, "end": {"it_is": "a fluoride ion", "its_anions": [{"atom": "F", "its_metals_(and_how_many_O_each_has)": "Zn at 1.99 Å (3 O), In at 2.25 Å (5 O), Zn at 2.28 Å (4 O)", "Bader_charge_e": -0.79}]}, "end_over_the_start_eV": {"r²SCAN": 1.1, "HSE06": 1.11, "DD-PBE0": 1.11, "HISS": 1.13, "HSE06, relaxed": 1.11}, "barrier_eV": {"r²SCAN": 2.31, "HSE06": 2.3, "DD-PBE0": 2.3, "HISS": 2.27, "HSE06, relaxed": 2.3}, "barrier's_range_across_methods": {"eV": 0.04, "percent_of_their_mean": 2}, "repeats": [{"method": "Exact exchange with RPA correlation in our DFT code, on r²SCAN's orbitals, with a screening cutoff of 200 eV and at the same k-point and structures. The program warns of so coarse a mesh, but in one InGaZnO₄ cell a 2×2×2 one moved a level and two barriers of vacancies or H by under 0.01 eV (about 1% of a barrier).", "barrier_eV": 2.3}], "zero-point_change_eV": 0.04, "rates": {"100 °C": {"prefactor_THz": 0.58, "log10_of_the_rate_per_second": {"r²SCAN": -19.4, "HSE06": -19.3, "DD-PBE0": -19.3, "HISS": -18.8, "HSE06, relaxed": -19.3}, "range_in_decades": 0.6}, "250 °C": {"prefactor_THz": 0.74, "log10_of_the_rate_per_second": {"r²SCAN": -10.4, "HSE06": -10.3, "DD-PBE0": -10.3, "HISS": -10.0, "HSE06, relaxed": -10.3}, "range_in_decades": 0.4}, "400 °C": {"prefactor_THz": 0.81, "log10_of_the_rate_per_second": {"r²SCAN": -5.4, "HSE06": -5.3, "DD-PBE0": -5.3, "HISS": -5.1, "HSE06, relaxed": -5.3}, "range_in_decades": 0.3}}}], "barriers_of_the_other_hops_that_were_found,_in_r²SCAN_at_the_lower_cutoff_eV": [2.39, 2.73, 2.91, 3.51]}], "note_on_the_runs": "A run of rough relaxations has up to four, with the time of all and the steps of the longest.", "run_times": ["rough r²SCAN relaxations of a search, in our DFT code, 5 runs (168 atoms): 335 to 1,222 s each on 4 vCPUs (AMD EPYC, Intel Xeon).", "rough r²SCAN bands, with their saddles and descents, in our DFT code, 14 runs (168 atoms): 344 to 5,968 s each on 4 vCPUs (AMD EPYC, Intel Xeon).", "r²SCAN saddle search and single point, in our DFT code (168 atoms): 644 s on 8 vCPUs (Intel Xeon).", "single points in HSE06, DD-PBE0, HISS, with the search for lower states, in our DFT code, 2 runs (168 atoms): 56 to 71 s each on one H100.", "HSE06 saddle search and single point, in our DFT code (168 atoms): 37 s on one H100.", "r²SCAN relaxation and single point, in our DFT code (168 atoms): 525 s on 8 vCPUs (Intel Xeon).", "HSE06 relaxation and single point, in our DFT code (168 atoms): 33 s on one H100.", "the whole cell's rough r²SCAN force constants, by finite differences, in our DFT code, 2 runs (168 atoms): 266 to 304 s each on one H100.", "single point with r²SCAN, then the RPA, in our DFT code, 2 runs (168 atoms): 105 to 115 s each on one H100."]}